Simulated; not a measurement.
{"series": "Local modes of C_Si–F_O in α-quartz SiO₂, by charge", "what_changes": "the charge", "about": "These values are gathered from the members' own records, and the series may have further members that aren't given here. A pair of members is compared in the methods that have both. The methods disagree on it if two put it in opposite orders, each by more than any stated margin, and it's otherwise too close to tell if one is within that margin. Signs are counted likewise. A percentage is null where the mean size is within the margin. Agreement between methods doesn't show that they're right.", "quantities": [{"quantity": "the harmonic wavenumber of the highest local vibrational mode of the defect's light atoms and their neighbours, in cm⁻¹", "methods_and_checks": ["Plane-wave PAW DFT in VASP, by finite displacements, in cells of 64 to 224 sites. Each method relaxes the defect itself, on one fixed lattice. A mode counts as local only outside the host's phonon bands, so a defect with none may still vibrate faster than one whose mode lies in a gap between them. Another method's value is for the mode that is highest in r²SCAN, though it may not be that method's own highest. It's r²SCAN's value times their ratio, which may be from a smaller cell or fewer k-points. A small v is a vacancy. For modes of heavier atoms, r²SCAN passed a check against 45 measured lines in semiconductors, with none in an oxide. It found no mode for one. Its harmonic values of the rest were 2.0% off on average and 9% at worst, and its changes between defects in one host were 8% off, with the right sign in 269 of the 270 that were over 3%. HSE06 was about 2% off, and PBEsol and RPBE 3 to 4% too low."], "members": [{"member": "-1", "note": "In r²SCAN it lies in the gap between the host's phonon bands, from 861 to 1062 cm⁻¹. The light atom with the largest share is C (13%), which is nearest to O at 1.40 Å and O at 1.42 Å.", "r²SCAN": 992.0, "PBEsol": 993.0, "RPBE": 954.0}, {"member": "0", "note": "In r²SCAN it lies 6% above the host's phonon bands. The light atom with the largest share is C (31%), which is nearest to O at 1.35 Å and O at 1.37 Å.", "r²SCAN": 1305.0, "HSE06": 1347.0, "PBEsol": 1295.0, "RPBE": 1263.0}, {"member": "+1", "note": "In r²SCAN it lies 25% above the host's phonon bands. The light atom with the largest share is C (67%), which is nearest to O at 1.27 Å and O at 1.28 Å.", "r²SCAN": 1533.0, "HSE06": 1576.0, "PBEsol": 1518.0, "RPBE": 1480.0}], "agreement": {"margin": 10.0, "all methods": {"on_each_member's_sign": {"agree": 3, "disagree": 0}, "on_each_pair's_order": {"agree": 3, "disagree": 0}}, "PBEsol against r²SCAN": {"on_each_member's_sign": {"agree": 3, "disagree": 0}, "on_each_pair's_order": {"agree": 3, "disagree": 0}, "mean_difference": -8.0, "mean_absolute_difference_as_percent_of_the_mean_size": 0.7, "mean_absolute_difference_in_changes_between_members_as_percent_of_their_mean_size": 3.0}, "RPBE against r²SCAN": {"on_each_member's_sign": {"agree": 3, "disagree": 0}, "on_each_pair's_order": {"agree": 3, "disagree": 0}, "mean_difference": -44.3, "mean_absolute_difference_as_percent_of_the_mean_size": 3.5, "mean_absolute_difference_in_changes_between_members_as_percent_of_their_mean_size": 2.8}, "HSE06 against r²SCAN": {"on_each_member's_sign": {"agree": 2, "disagree": 0}, "on_each_pair's_order": {"agree": 1, "disagree": 0}, "mean_difference": 42.5, "mean_absolute_difference_as_percent_of_the_mean_size": 3.0, "mean_absolute_difference_in_changes_between_members_as_percent_of_their_mean_size": 0.4}}}]}